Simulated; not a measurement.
{"series": "Reactions of MoH2(EtCp)2 in the gas: abstraction at C–H", "what_changes": "the other molecule", "about": "These values are gathered from the members' own records, and the series may have further members that aren't given here. A pair of members is compared in the methods that have both. The methods disagree on it if two put it in opposite orders, each by more than any stated margin, and it's otherwise too close to tell if one is within that margin. Signs are counted likewise. A percentage is null where the mean size is within the margin. Agreement between methods doesn't show that they're right.", "quantities": [{"quantity": "the reaction's enthalpy at 298 K, in kJ/mol", "methods_and_checks": ["Single points in def2-TZVPD in PySCF, on ωB97X-D3(BJ) structures (or in a few cases ωB97X-V's) that the learned potential OrbMol-v2 proposed, with harmonic thermal terms. Each is one reaction of free molecules in the gas, which was listed by rule, and the pair may react faster in another way. Against measurements on small molecules, ωB97M-V missed three of our five marks. Its reaction enthalpies are off by 7 kJ/mol on average (8%) in 27 cases with no transition metal, which passed, and by 20 (24%) in 14 with one, which missed. Its 16 rates of abstraction are off threefold on average, which passed. Its 12 other rates are off twentyfold, and their changes between like cases by 106%, which missed. The worst are its only two of transition metals: Ti(NMe2)4 with NH3 is ten million times too slow, for no known reason, and Fe(CO)4 with H2, which changes spin, 20,000 times too fast. Its 20 activation energies are off by 7 kJ/mol (42%), which missed. In that order CCSD(T), which lacks that Ti case, is off by 6%, 16%, elevenfold, eightfold and 21%. Four more cases have no calculated rate. Nearly all the rates are of silanes and germanes, and none is of Mo, W, Ru, Rh or Ir, nor of an exchange between centres, a silylation, an addition to an oxo or a transfer of O."], "members": [{"member": "MoH2(EtCp)2 + CH3 → MoH2(cyclo[C(CH2CH2)CHCHCHCH])(EtCp) + CH4 (EtCp is ethylcyclopentadienyl, C7H9)", "ωB97M-V": -14.1, "PW6B95-D3(BJ)": -18.3, "PBE0-D3(BJ)": -16.8, "r²SCAN-D4": -16.0}, {"member": "MoH2(EtCp)2 + CH3 → MoH2(cyclo[C(CHCH3)CHCHCHCH])(EtCp) + CH4 (EtCp is ethylcyclopentadienyl, C7H9)", "ωB97M-V": -62.9, "PW6B95-D3(BJ)": -76.5, "PBE0-D3(BJ)": -70.5, "r²SCAN-D4": -73.7}, {"member": "MoH2(EtCp)2 + H → MoH2(cyclo[C(CH2CH2)CHCHCHCH])(EtCp) + H2 (EtCp is ethylcyclopentadienyl, C7H9)", "ωB97M-V": -6.5, "PW6B95-D3(BJ)": -10.1, "PBE0-D3(BJ)": -5.7, "r²SCAN-D4": -24.8}, {"member": "MoH2(EtCp)2 + H → MoH2(cyclo[C(CHCH3)CHCHCHCH])(EtCp) + H2 (EtCp is ethylcyclopentadienyl, C7H9)", "ωB97M-V": -55.3, "PW6B95-D3(BJ)": -68.3, "PBE0-D3(BJ)": -59.4, "r²SCAN-D4": -82.5}, {"member": "MoH2(EtCp)2 + OH → MoH2(cyclo[C(CH2CH2)CHCHCHCH])(EtCp) + H2O (EtCp is ethylcyclopentadienyl, C7H9)", "ωB97M-V": -65.0, "PW6B95-D3(BJ)": -65.5, "PBE0-D3(BJ)": -68.6, "r²SCAN-D4": -74.4}, {"member": "MoH2(EtCp)2 + OH → MoH2(cyclo[C(CHCH3)CHCHCHCH])(EtCp) + H2O (EtCp is ethylcyclopentadienyl, C7H9)", "note": "Its own record has doubts.", "ωB97M-V": -113.8, "PW6B95-D3(BJ)": -123.7, "PBE0-D3(BJ)": -122.3, "r²SCAN-D4": -132.1}], "agreement": {"margin": 4.0, "all methods": {"on_each_member's_sign": {"agree": 6, "disagree": 0}, "on_each_pair's_order": {"agree": 11, "disagree": 3, "too_close_to_tell": 1}}, "PW6B95-D3(BJ) against ωB97M-V": {"on_each_member's_sign": {"agree": 6, "disagree": 0}, "on_each_pair's_order": {"agree": 13, "disagree": 0, "too_close_to_tell": 2}, "mean_difference": -7.47, "mean_absolute_difference_as_percent_of_the_mean_size": 14.1, "mean_absolute_difference_in_changes_between_members_as_percent_of_their_mean_size": 14.3}, "PBE0-D3(BJ) against ωB97M-V": {"on_each_member's_sign": {"agree": 6, "disagree": 0}, "on_each_pair's_order": {"agree": 14, "disagree": 0, "too_close_to_tell": 1}, "mean_difference": -4.28, "mean_absolute_difference_as_percent_of_the_mean_size": 8.6, "mean_absolute_difference_in_changes_between_members_as_percent_of_their_mean_size": 8.9}, "r²SCAN-D4 against ωB97M-V": {"on_each_member's_sign": {"agree": 6, "disagree": 0}, "on_each_pair's_order": {"agree": 11, "disagree": 3, "too_close_to_tell": 1}, "mean_difference": -14.3, "mean_absolute_difference_as_percent_of_the_mean_size": 27.0, "mean_absolute_difference_in_changes_between_members_as_percent_of_their_mean_size": 23.1}}}, {"quantity": "the enthalpy of the fastest path's highest saddle over the free reactants at 298 K, in kJ/mol", "methods_and_checks": ["Single points in def2-TZVPD in PySCF, on ωB97X-D3(BJ) structures (or in a few cases ωB97X-V's) that the learned potential OrbMol-v2 proposed, with harmonic thermal terms. Each is one reaction of free molecules in the gas, which was listed by rule, and the pair may react faster in another way. Against measurements on small molecules, ωB97M-V missed three of our five marks. Its reaction enthalpies are off by 7 kJ/mol on average (8%) in 27 cases with no transition metal, which passed, and by 20 (24%) in 14 with one, which missed. Its 16 rates of abstraction are off threefold on average, which passed. Its 12 other rates are off twentyfold, and their changes between like cases by 106%, which missed. The worst are its only two of transition metals: Ti(NMe2)4 with NH3 is ten million times too slow, for no known reason, and Fe(CO)4 with H2, which changes spin, 20,000 times too fast. Its 20 activation energies are off by 7 kJ/mol (42%), which missed. In that order CCSD(T), which lacks that Ti case, is off by 6%, 16%, elevenfold, eightfold and 21%. Four more cases have no calculated rate. Nearly all the rates are of silanes and germanes, and none is of Mo, W, Ru, Rh or Ir, nor of an exchange between centres, a silylation, an addition to an oxo or a transfer of O."], "members": [{"member": "MoH2(EtCp)2 + CH3 → MoH2(cyclo[C(CH2CH2)CHCHCHCH])(EtCp) + CH4 (EtCp is ethylcyclopentadienyl, C7H9)", "ωB97M-V": 56.2, "PW6B95-D3(BJ)": 46.4, "PBE0-D3(BJ)": 42.1, "r²SCAN-D4": 42.8}, {"member": "MoH2(EtCp)2 + CH3 → MoH2(cyclo[C(CHCH3)CHCHCHCH])(EtCp) + CH4 (EtCp is ethylcyclopentadienyl, C7H9)", "ωB97M-V": 37.5, "PW6B95-D3(BJ)": 26.9, "PBE0-D3(BJ)": 22.6, "r²SCAN-D4": 21.6}, {"member": "MoH2(EtCp)2 + H → MoH2(cyclo[C(CH2CH2)CHCHCHCH])(EtCp) + H2 (EtCp is ethylcyclopentadienyl, C7H9)", "ωB97M-V": 35.4, "PW6B95-D3(BJ)": 27.2, "PBE0-D3(BJ)": 23.3, "r²SCAN-D4": 7.0}, {"member": "MoH2(EtCp)2 + H → MoH2(cyclo[C(CHCH3)CHCHCHCH])(EtCp) + H2 (EtCp is ethylcyclopentadienyl, C7H9)", "ωB97M-V": 24.8, "PW6B95-D3(BJ)": 15.1, "PBE0-D3(BJ)": 10.9, "r²SCAN-D4": -6.7}, {"member": "MoH2(EtCp)2 + OH → MoH2(cyclo[C(CH2CH2)CHCHCHCH])(EtCp) + H2O (EtCp is ethylcyclopentadienyl, C7H9)", "ωB97M-V": 4.9, "PW6B95-D3(BJ)": -5.0, "PBE0-D3(BJ)": -10.8, "r²SCAN-D4": -26.0}, {"member": "MoH2(EtCp)2 + OH → MoH2(cyclo[C(CHCH3)CHCHCHCH])(EtCp) + H2O (EtCp is ethylcyclopentadienyl, C7H9)", "note": "Its own record has doubts.", "ωB97M-V": -39.1, "PW6B95-D3(BJ)": -47.1, "PBE0-D3(BJ)": -53.2, "r²SCAN-D4": -76.2}], "agreement": {"margin": 4.0, "all methods": {"on_each_member's_sign": {"agree": 4, "disagree": 2}, "on_each_pair's_order": {"agree": 14, "disagree": 0, "too_close_to_tell": 1}}, "PW6B95-D3(BJ) against ωB97M-V": {"on_each_member's_sign": {"agree": 5, "disagree": 1}, "on_each_pair's_order": {"agree": 14, "disagree": 0, "too_close_to_tell": 1}, "mean_difference": -9.37, "mean_absolute_difference_as_percent_of_the_mean_size": 28.4, "mean_absolute_difference_in_changes_between_members_as_percent_of_their_mean_size": 3.1}, "PBE0-D3(BJ) against ωB97M-V": {"on_each_member's_sign": {"agree": 5, "disagree": 1}, "on_each_pair's_order": {"agree": 14, "disagree": 0, "too_close_to_tell": 1}, "mean_difference": -14.1, "mean_absolute_difference_as_percent_of_the_mean_size": 42.8, "mean_absolute_difference_in_changes_between_members_as_percent_of_their_mean_size": 3.6}, "r²SCAN-D4 against ωB97M-V": {"on_each_member's_sign": {"agree": 4, "disagree": 2}, "on_each_pair's_order": {"agree": 14, "disagree": 0, "too_close_to_tell": 1}, "mean_difference": -26.2, "mean_absolute_difference_as_percent_of_the_mean_size": 79.4, "mean_absolute_difference_in_changes_between_members_as_percent_of_their_mean_size": 28.7}}}]}